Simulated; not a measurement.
{"material": "Fm-3m MgO(100) on R3m InSe(0001)", "family": "junctions of semiconductors and insulators", "design": {"substrate": "InSe R3m", "film": "MgO", "fit": 1}, "method": "One abrupt interface between two stoichiometric slabs in vacuum, at 0 K, with the film strained to the substrate. Each crystal was relaxed beforehand in r²SCAN+rVV10 in VASP. The learned potential PET-MAD ranked its faces and endings, and with D3 chose the arrangement, and but for a ferromagnet set the film's thinning and inner displacements and each slab's far face, which DFT holds as they are. r²SCAN+rVV10 in our DFT code (PAW, 480 eV, dipole correction) relaxed up to 6 Å on each side of the interface, and the same atoms of each slab alone, for up to three pairs of endings. The values are those of the pair with the highest work of separation less what its two cuts cost in the potential. Band edges are those of the unstrained bulk crystals in HSE06, plus any spin–orbit shift from r²SCAN in VASP, lined up by the atoms' potentials in each slab's middle, and followed to the interface along any field there.", "check_against_measurements": {"summary": "The valence offsets were compared with published measurements on 103 pairs, whatever face was measured, and the conduction offsets on 40, many of them derived from measured gaps. They were 0.91 and 0.93 eV off (root mean square). Half of the valence offsets were within 0.38 eV, but 19 missed by over 1 eV, and the worst by 3.9 eV. Sorted afterwards, those with a face that is said to be made neutral by a partly filled plane, or with a warning of a field, did no better than predicting no change, and those with a gap of over 6 eV were about 1.2 eV off. The work and the dipole are unchecked. About a fifth of the library was added after this comparison: most of its magnets, ordered alloys and semimetals, every crystal of over 24 atoms, and those with Pr, Nd or a noble gas.", "properties": {"valence offset": {"bar": "missed, with a mean error in a change of 0.92 eV, against a bar of 0.35 and 1.76 for predicting no change", "least_change_taken_as_resolved": "0.95 eV"}, "conduction offset": {"bar": "missed, with a mean error in a change of 0.70 eV, against a bar of 0.35 and 1.42 for predicting no change", "least_change_taken_as_resolved": "0.95 eV"}}}, "known_limit": "Our DFT code often warns that a k-mesh, which is shifted off Γ, lacks the crystal's symmetry. For 107 bulk crystals with that warning, the HSE06 gaps were within 0.1 eV of VASP's. Its effect on the slabs is untested.", "warnings": ["Nothing tests whether the two crystals would react, or whether this interface could be grown. Other faces, endings or oxygen contents can give very different values."], "substrate": {"formula": "InSe", "space_group": "R3m", "lattice_lengths_A": [4.022, 4.022, 25.297], "face": "(0001)", "cells_in_the_ending": 1, "outer_planes_before_relaxing": "Se, In at 1.3 Å", "hse06_gap_eV": 1.12, "spin_orbit_coupling_included": true, "bare_ionisation_energy_eV": 5.68, "bare_electron_affinity_eV": 4.56}, "film": {"formula": "MgO", "space_group": "Fm-3m", "lattice_lengths_A": [4.185, 4.185, 4.185], "face": "(100)", "cells_in_the_ending": 1, "outer_planes_before_relaxing": "MgO, MgO at 2.1 Å", "hse06_gap_eV": 6.69, "spin_orbit_coupling_included": false, "bare_ionisation_energy_eV": 6.22, "bare_electron_affinity_eV": -0.48}, "fit": "5 cells of MgO(100) on 3 of InSe(0001), with [001] along [1-210], in 42.0 Å² and 126 atoms; the film is strained by −0.1% and −3.9% in the plane and +1.4% along its normal", "values": {"valence_offset_eV": -0.79, "conduction_offset_eV": 4.78, "work_of_separation_J_per_m2": 0.3, "shortest_distance_across_A": 3.22, "interface_dipole_eV": -0.26, "alignment": "straddling (type I), with the lower conduction edge in InSe and the higher valence edge in InSe"}, "standard_errors": {}, "definitions": {"valence_offset_eV": "The film's valence edge less the substrate's.", "conduction_offset_eV": "The film's conduction edge less the substrate's.", "work_of_separation_J_per_m2": "The energy to part the interface into two relaxed slabs, with the film still strained.", "shortest_distance_across_A": "The shortest distance between an atom of the substrate and one of the film.", "interface_dipole_eV": "How far joining raises the film's levels against the substrate's, from where a common vacuum level puts them."}, "search": ["the learned potential PET-MAD, with D3's dispersion, relaxed 32 placings, and has a work of separation of 0.56 J/m² for this one", "InSe ends, before relaxing and in one cell of its face, in Se, In at 1.3 Å", "MgO ends, before relaxing and in one cell of its face, in MgO, MgO at 2.1 Å"], "other_endings": [], "bonding": "shortest distance across 3.22 Å (O–Se, the film's atom first); contacts within 1.17 times their covalent radii and 0.7 Å of both atoms' shortest: none", "structure": {"cell_A": [[4.022, 0.0, 0.0], [-2.011, 10.449, 0.0], [0.0, 0.0, 56.0]], "symbols": "Se In In Se Se In In Se Se In In Se Se In In Se Se In In Se Se In In Se Se In In Se Se In In Se Se In In Se Mg O Mg O Mg O Mg O Mg O Mg O Mg O Mg O Mg O Mg O Mg O Mg O Mg O Mg O Mg O Mg O Mg O Mg O Mg O Mg O Mg O Mg O Mg O Mg O Mg O Mg O Mg O Mg O Mg O Mg O Mg O Mg O Mg O Mg O Mg O Mg O Mg O Mg O Mg O Mg O Mg O Mg O Mg O Mg O Mg O", "substrate_atoms": 36, "positions_from_the_learned_potential_A": [[2.02, 3.49, 6.85], [0.0, 2.33, 8.12], [-0.0, 2.32, 10.92], [4.02, 0.0, 12.19], [-0.0, 2.32, 15.29], [2.01, 1.16, 16.56], [2.01, 1.16, 19.35], [0.0, 2.32, 20.62], [2.01, 1.16, 23.73], [4.02, 0.0, 24.98], [2.02, 3.47, 27.77], [2.02, 1.17, 29.09], [0.0, 6.97, 6.85], [2.02, 5.81, 8.12], [2.01, 5.81, 10.92], [2.01, 3.48, 12.19], [2.01, 5.81, 15.29], [0.0, 4.64, 16.56], [0.0, 4.64, 19.35], [2.01, 5.81, 20.62], [-0.0, 4.64, 23.73], [2.01, 3.49, 24.98], [0.01, 6.95, 27.78], [0.01, 4.61, 29.08], [0.0, 0.01, 6.85], [0.0, 9.29, 8.12], [0.0, 9.29, 10.92], [0.0, 6.97, 12.19], [-0.0, 9.29, 15.29], [2.01, 8.13, 16.56], [2.01, 8.13, 19.35], [0.0, 9.29, 20.62], [2.01, 8.13, 23.73], [-0.0, 6.96, 24.98], [0.01, 0.01, 27.78], [2.02, 8.12, 29.07], [2.01, 10.3, 49.14], [-0.0, 10.3, 49.15], [-0.01, 10.3, 47.02], [2.01, 10.3, 47.01], [2.01, 10.3, 44.91], [-0.0, 10.3, 44.89], [-0.0, 10.3, 42.78], [-0.0, 8.21, 42.78], [2.01, 10.3, 40.66], [-0.0, 10.3, 40.66], [-0.0, 10.3, 38.54], [2.01, 1.94, 38.54], [2.01, 10.31, 36.41], [-0.0, 10.3, 36.44], [-0.0, 10.31, 34.29], [2.01, 10.31, 34.33], [2.0, 10.29, 32.2], [-0.01, 10.28, 32.21], [-0.01, 4.03, 49.14], [2.01, 4.03, 49.15], [2.01, 4.03, 47.02], [-0.01, 4.03, 47.01], [-0.0, 4.03, 44.91], [2.01, 4.03, 44.89], [2.01, 4.03, 42.78], [2.01, 1.94, 42.78], [-0.0, 4.03, 40.66], [2.01, 4.03, 40.66], [2.01, 4.03, 38.54], [2.01, 6.12, 38.54], [-0.0, 4.03, 36.4], [2.01, 4.03, 36.44], [2.01, 4.02, 34.26], [-0.0, 4.03, 34.31], [-0.01, 4.04, 32.09], [2.01, 4.04, 32.16], [2.01, 1.94, 49.14], [-0.0, 1.94, 49.15], [-0.01, 1.94, 47.02], [2.01, 1.94, 47.01], [2.01, 1.94, 44.91], [-0.0, 1.94, 44.89], [-0.0, 1.94, 42.78], [2.01, 10.3, 42.78], [2.01, 1.94, 40.66], [-0.0, 1.94, 40.66], [-0.0, 1.94, 38.54], [-0.0, 4.03, 38.54], [2.01, 1.95, 36.4], [-0.0, 1.94, 36.44], [-0.0, 1.95, 34.26], [2.01, 1.94, 34.31], [2.01, 1.93, 32.1], [-0.01, 1.93, 32.17], [-0.01, 8.21, 49.14], [2.01, 8.21, 49.15], [2.01, 8.21, 47.02], [-0.01, 8.21, 47.01], [-0.0, 8.21, 44.91], [2.01, 8.21, 44.89], [2.01, 8.21, 42.78], [2.01, 6.12, 42.78], [-0.0, 8.21, 40.66], [2.01, 8.21, 40.66], [2.01, 8.21, 38.54], [2.01, 10.3, 38.54], [-0.0, 8.21, 36.41], [2.01, 8.21, 36.45], [2.01, 8.21, 34.31], [-0.01, 8.21, 34.35], [-0.01, 8.21, 32.2], [2.01, 8.21, 32.25], [2.01, 6.12, 49.14], [-0.0, 6.12, 49.15], [-0.01, 6.12, 47.02], [2.01, 6.12, 47.01], [2.01, 6.12, 44.91], [-0.0, 6.12, 44.89], [-0.0, 6.12, 42.78], [-0.0, 4.03, 42.78], [2.01, 6.12, 40.66], [-0.0, 6.12, 40.66], [-0.0, 6.12, 38.54], [-0.0, 8.21, 38.54], [2.01, 6.11, 36.4], [-0.0, 6.12, 36.44], [-0.0, 6.11, 34.29], [2.01, 6.11, 34.33], [2.01, 6.13, 32.19], [-0.01, 6.14, 32.2]], "relaxed_positions_A": [[2.02, 3.49, 6.85], [0.0, 2.33, 8.12], [0.0, 2.32, 10.92], [4.02, 0.0, 12.19], [0.0, 2.32, 15.29], [2.01, 1.16, 16.56], [2.01, 1.16, 19.35], [0.0, 2.32, 20.62], [2.01, 1.16, 23.73], [4.02, 0.0, 24.99], [2.01, 3.48, 27.77], [2.01, 1.17, 29.05], [0.0, 6.97, 6.85], [2.02, 5.81, 8.12], [2.01, 5.81, 10.92], [2.01, 3.48, 12.19], [2.01, 5.81, 15.29], [0.0, 4.64, 16.56], [0.0, 4.64, 19.35], [2.01, 5.81, 20.62], [0.0, 4.64, 23.73], [2.01, 3.49, 24.99], [0.0, 6.96, 27.76], [0.0, 4.63, 29.04], [0.0, 0.01, 6.85], [0.0, 9.29, 8.12], [0.0, 9.29, 10.92], [0.0, 6.97, 12.19], [0.0, 9.29, 15.29], [2.01, 8.13, 16.56], [2.01, 8.13, 19.35], [0.0, 9.29, 20.62], [2.01, 8.13, 23.73], [0.0, 6.96, 24.99], [-0.0, 0.01, 27.77], [2.01, 8.12, 29.03], [2.0, 10.3, 49.21], [-0.01, 10.3, 49.22], [-0.01, 10.3, 47.1], [2.0, 10.3, 47.08], [2.0, 10.3, 44.98], [-0.01, 10.3, 44.96], [-0.01, 10.3, 42.85], [-0.01, 8.21, 42.85], [2.01, 10.3, 40.73], [-0.01, 10.3, 40.73], [-0.01, 10.3, 38.61], [2.01, 1.94, 38.61], [2.01, 10.3, 36.48], [-0.01, 10.3, 36.48], [-0.01, 10.3, 34.36], [2.01, 10.31, 34.36], [2.01, 10.3, 32.26], [-0.01, 10.29, 32.21], [-0.01, 4.03, 49.21], [2.0, 4.03, 49.22], [2.0, 4.03, 47.1], [-0.01, 4.03, 47.08], [-0.01, 4.03, 44.98], [2.0, 4.03, 44.96], [2.01, 4.03, 42.85], [2.01, 1.94, 42.85], [-0.01, 4.03, 40.73], [2.01, 4.03, 40.73], [2.01, 4.03, 38.61], [2.01, 6.12, 38.61], [-0.01, 4.03, 36.48], [2.01, 4.03, 36.48], [2.01, 4.03, 34.34], [-0.01, 4.03, 34.34], [-0.0, 4.04, 32.21], [2.01, 4.03, 32.18], [2.0, 1.94, 49.21], [-0.01, 1.94, 49.22], [-0.01, 1.94, 47.1], [2.0, 1.94, 47.08], [2.0, 1.94, 44.98], [-0.01, 1.94, 44.96], [-0.01, 1.94, 42.85], [2.01, 10.3, 42.85], [2.01, 1.94, 40.73], [-0.01, 1.94, 40.73], [-0.01, 1.94, 38.61], [-0.01, 4.03, 38.61], [2.01, 1.94, 36.48], [-0.01, 1.94, 36.48], [-0.01, 1.95, 34.34], [2.01, 1.94, 34.34], [2.01, 1.94, 32.22], [-0.0, 1.94, 32.18], [-0.01, 8.21, 49.21], [2.0, 8.21, 49.22], [2.0, 8.21, 47.1], [-0.01, 8.21, 47.08], [-0.01, 8.21, 44.98], [2.0, 8.21, 44.96], [2.01, 8.21, 42.85], [2.01, 6.12, 42.85], [-0.01, 8.21, 40.73], [2.01, 8.21, 40.73], [2.01, 8.21, 38.61], [2.01, 10.3, 38.61], [-0.01, 8.21, 36.49], [2.01, 8.21, 36.48], [2.01, 8.21, 34.36], [-0.01, 8.21, 34.37], [-0.01, 8.21, 32.27], [2.01, 8.21, 32.24], [2.0, 6.12, 49.21], [-0.01, 6.12, 49.22], [-0.01, 6.12, 47.1], [2.0, 6.12, 47.08], [2.0, 6.12, 44.98], [-0.01, 6.12, 44.96], [-0.01, 6.12, 42.85], [-0.01, 4.03, 42.85], [2.01, 6.12, 40.73], [-0.01, 6.12, 40.73], [-0.01, 6.12, 38.61], [-0.01, 8.21, 38.61], [2.01, 6.12, 36.48], [-0.01, 6.12, 36.48], [-0.01, 6.12, 34.35], [2.01, 6.12, 34.36], [2.01, 6.13, 32.25], [-0.01, 6.13, 32.2]], "largest_force_eV_per_A": 0.053}, "run_times": ["structure search with the learned potential PET-MAD and D3 (126 atoms): 199 s on 16 vCPUs (AMD EPYC).", "r²SCAN+rVV10 potentials and edges of a bulk crystal in our DFT code, 2 runs (2 to 4 atoms): 6 to 8 s each on 16 vCPUs (Intel Xeon).", "HSE06 band edges of a bulk crystal in our DFT code, 2 runs (2 to 4 atoms): 4 to 13 s each on 16 vCPUs (AMD EPYC).", "r²SCAN+rVV10 relaxation of a slab in our DFT code, 3 runs (36 to 126 atoms): 52 to 539 s each on 16 vCPUs (AMD EPYC, Intel Xeon).", "r²SCAN+rVV10 single point of a slab in our DFT code, 3 runs (36 to 126 atoms): 28 to 168 s each on 16 vCPUs (AMD EPYC, Intel Xeon)."]}